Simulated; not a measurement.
{"material": "P6₃/mmc SrCuAs(0001) on R-3m Bi₂Te₂Se(0001)", "family": "junctions of semiconductors and insulators", "design": {"substrate": "Bi2Te2Se", "film": "SrCuAs", "fit": 1}, "method": "One abrupt interface between two stoichiometric slabs in vacuum, at 0 K, with the film strained to the substrate. Indices are on the axes of each space group's standard setting. Each crystal was relaxed beforehand in r²SCAN+rVV10 in VASP. The learned potential PET-MAD ranked its faces and endings, and with D3 chose the arrangement, and but for magnetic metals and some other magnets set the film's thinning and inner displacements and each slab's far face, which DFT holds as they are. r²SCAN+rVV10 in our DFT code (PAW, 480 eV, dipole correction) relaxed up to 6 Å on each side of the interface, and the same atoms of each slab alone, for up to three pairs of endings. The values are those of the pair with the highest work of separation less the cost of its two cuts, which is the potential's less what the bare slabs gain in DFT. Band edges are those of the unstrained bulk crystals in HSE06, plus any spin–orbit shift, lined up by the atoms' potentials in each slab's middle, and followed to the interface along any field there. The spin–orbit shifts of Bi₂Te₂Se and SrCuAs are HSE06's own, on that build. They're how far the whole zone's edges move, against the mean potential, when the coupling is turned on.", "check_against_measurements": {"summary": "The valence offsets were compared with published measurements on 103 pairs, whatever face was measured, and the conduction offsets on 40, many of them derived from measured gaps. They were 0.91 and 0.93 eV off (root mean square). Half of the valence offsets were within 0.38 eV, but 19 missed by over 1 eV, and the worst by 3.9 eV. Sorted afterwards, those with a face that is said to be made neutral by a partly filled plane, or with a warning of a field, did no better than predicting no change, and those with a gap of over 6 eV were about 1.2 eV off. The work and the dipole are unchecked. About a fifth of the library was added after this comparison: most of its magnets, ordered alloys and semimetals, every crystal of over 24 atoms, and those with Pr, Nd or a noble gas.", "properties": {"valence offset": {"bar": "missed, with a mean error in a change of 0.92 eV, against a bar of 0.35 and 1.76 for predicting no change", "least_change_taken_as_resolved": "0.95 eV"}, "conduction offset": {"bar": "missed, with a mean error in a change of 0.70 eV, against a bar of 0.35 and 1.42 for predicting no change", "least_change_taken_as_resolved": "0.95 eV"}}}, "known_limit": "Our DFT code often warns that a k-mesh, which is shifted off Γ, lacks the crystal's symmetry. For 107 bulk crystals with that warning, the HSE06 gaps were within 0.1 eV of VASP's. Its effect on the slabs is untested.", "warnings": ["Nothing tests how far the two crystals would react in time, or whether this interface could be grown. Other faces, endings or oxygen contents can give very different values."], "caution": "Some of these results are doubtful; see the notes after them.", "substrate": {"formula": "Bi2Te2Se", "space_group": "R-3m", "lattice_lengths_A": [4.306, 4.306, 30.945], "face": "(0001)", "cells_in_the_ending": 1, "outer_planes_before_relaxing": "Te, Bi at 1.8 Å", "on_the_relaxed_bare_face": "each element's outermost atom lies at a depth of 0.0 Å for Te, 1.8 Å for Bi and 3.6 Å for Se", "hse06_gap_eV": 0.24, "r2scan_rvv10_gap_without_spin_orbit_coupling_eV": 0.54, "spin_orbit_coupling_included": true, "bare_ionisation_energy_eV": 5.41, "bare_electron_affinity_eV": 5.17}, "film": {"formula": "SrCuAs", "space_group": "P6_3/mmc", "lattice_lengths_A": [4.242, 4.242, 8.512], "face": "(0001)", "cells_in_the_ending": 2, "outer_planes_before_relaxing": "Sr, Cu₂As₂ at 2.1 Å", "on_the_relaxed_bare_face": "each element's outermost atom lies at a depth of 0.0 Å for Sr, 1.6 Å for As and 1.6 Å for Cu", "note": "The lattice lengths are the unstrained crystal's, and the bare levels the strained film's.", "hse06_gap_eV": 0.5, "r2scan_rvv10_gap_without_spin_orbit_coupling_eV": 0.11, "spin_orbit_coupling_included": true, "bare_ionisation_energy_eV": 1.55, "bare_electron_affinity_eV": 1.05}, "fit": "2 cells of SrCuAs(0001) on 2 of Bi₂Te₂Se(0001), with [2-1-10] along [1-210], in 32.1 Å² and 66 atoms; the film is strained by +1.5% and +1.5% in the plane and −0.9% along its normal", "values": {"valence_offset_eV": null, "conduction_offset_eV": null, "work_of_separation_J_per_m2": 0.8, "shortest_distance_across_A": 3.39, "interface_dipole_eV": null, "alignment": null}, "standard_errors": {"valence_offset_eV": null, "conduction_offset_eV": null, "interface_dipole_eV": null}, "definitions": {"valence_offset_eV": "The film's valence edge less the substrate's.", "conduction_offset_eV": "The film's conduction edge less the substrate's.", "work_of_separation_J_per_m2": "The energy to part the interface into two relaxed slabs, with the film still strained.", "shortest_distance_across_A": "The shortest distance between an atom of the substrate and one of the film.", "interface_dipole_eV": "How far joining raises the film's levels against the substrate's, from where a common vacuum level puts them.", "standard_errors": "Rough allowances for tied endings, a field in a slab, charge in r²SCAN's bands or a semimetal's gap on the k-mesh. They aren't statistical, and leave out the method's own error."}, "search": ["the learned potential PET-MAD, with D3's dispersion, relaxed 32 placings, and has a work of separation of 0.98 J/m² for this one", "Bi₂Te₂Se ends, before relaxing and in one cell of its face, in Te, Bi at 1.8 Å", "SrCuAs(0001) is made neutral by a partly filled outer plane, and ends, before relaxing and in 2 cells of its face, in Sr, Cu₂As₂ at 2.1 Å"], "other_endings": [], "bonding": "shortest distance across 3.39 Å (Sr–Te, the film's atom first); contacts within 1.17 times their covalent radii and 0.7 Å of both atoms' shortest: Sr–Te 9.3 per nm² at 3.39–3.46 Å", "structure": {"cell_A": [[4.306, 0.0, 0.0], [0.0, 7.459, 0.0], [0.0, 0.0, 69.12]], "symbols": "Te Bi Se Bi Te Te Bi Se Bi Te Te Bi Se Bi Te Te Bi Se Bi Te Te Bi Se Bi Te Te Bi Se Bi Te Sr Cu As Cu As Sr Sr Cu As Cu As Sr Sr Cu As Cu As Sr Sr Cu As Cu As Sr Sr Cu As Cu As Sr Sr Cu As Cu As Sr", "substrate_atoms": 30, "positions_from_the_learned_potential_A": [[0.01, 0.0, 7.18], [2.16, 1.25, 8.93], [0.0, 2.49, 10.79], [4.31, 0.0, 12.62], [2.15, 1.24, 14.38], [0.0, 2.49, 17.48], [4.31, 0.0, 19.24], [2.15, 1.24, 21.09], [4.31, 2.49, 22.94], [2.15, 3.73, 24.7], [2.15, 1.24, 27.8], [4.31, 2.49, 29.56], [4.3, 0.0, 31.47], [2.14, 1.3, 33.24], [4.3, 2.47, 35.08], [2.16, 3.73, 7.18], [0.01, 4.98, 8.93], [2.16, 6.22, 10.79], [2.15, 3.73, 12.62], [4.31, 4.97, 14.38], [2.15, 6.22, 17.48], [2.15, 3.73, 19.24], [4.31, 4.97, 21.09], [2.15, 6.22, 22.94], [4.31, 7.46, 24.7], [0.0, 4.97, 27.8], [2.15, 6.22, 29.56], [2.15, 3.73, 31.45], [4.3, 4.91, 33.18], [2.15, 6.24, 34.98], [2.16, 1.24, 61.94], [2.17, 3.88, 60.29], [0.01, 2.58, 60.31], [0.01, 7.45, 60.15], [2.17, 6.28, 60.16], [2.16, 1.32, 58.1], [0.01, 5.03, 58.15], [0.01, 2.56, 56.03], [2.17, 3.8, 56.03], [2.17, 6.29, 56.03], [0.01, 0.07, 56.03], [2.17, 1.31, 53.93], [0.01, 5.04, 53.93], [2.17, 3.8, 51.82], [0.01, 2.56, 51.82], [0.01, 0.07, 51.82], [2.17, 6.29, 51.82], [2.17, 1.31, 49.71], [0.01, 5.04, 49.71], [0.01, 2.56, 47.6], [2.17, 3.8, 47.6], [2.17, 6.29, 47.6], [0.01, 0.07, 47.6], [2.17, 1.31, 45.49], [0.01, 5.04, 45.49], [2.17, 3.8, 43.39], [0.01, 2.56, 43.39], [0.01, 0.07, 43.39], [2.17, 6.29, 43.39], [2.17, 1.33, 41.21], [0.01, 5.03, 41.26], [0.01, 2.48, 39.09], [2.16, 3.79, 39.15], [2.17, 6.34, 39.24], [0.01, 0.06, 39.24], [0.01, 5.09, 37.29]], "relaxed_positions_A": [[0.01, 0.0, 7.18], [2.16, 1.25, 8.93], [0.0, 2.49, 10.79], [4.31, 0.0, 12.62], [2.15, 1.24, 14.38], [0.0, 2.49, 17.48], [4.31, 0.0, 19.24], [2.15, 1.24, 21.09], [4.31, 2.49, 22.94], [2.15, 3.73, 24.7], [2.15, 1.24, 27.8], [4.31, 2.49, 29.56], [4.31, 0.02, 31.46], [2.15, 1.29, 33.21], [4.31, 2.49, 35.04], [2.16, 3.73, 7.18], [0.01, 4.98, 8.93], [2.16, 6.22, 10.79], [2.15, 3.73, 12.62], [4.31, 4.97, 14.38], [2.15, 6.22, 17.48], [2.15, 3.73, 19.24], [4.31, 4.97, 21.09], [2.15, 6.22, 22.94], [4.31, 7.46, 24.7], [0.0, 4.97, 27.8], [2.15, 6.22, 29.56], [2.15, 3.73, 31.45], [4.31, 4.91, 33.18], [2.16, 6.28, 34.96], [2.16, 1.24, 61.98], [2.16, 3.88, 60.34], [0.01, 2.59, 60.35], [0.01, 7.45, 60.19], [2.16, 6.28, 60.21], [2.16, 1.32, 58.14], [0.01, 5.03, 58.19], [0.01, 2.56, 56.08], [2.16, 3.8, 56.08], [2.16, 6.29, 56.08], [0.01, 0.07, 56.08], [2.16, 1.31, 53.97], [0.01, 5.04, 53.97], [2.16, 3.8, 51.86], [0.01, 2.56, 51.86], [0.01, 0.07, 51.86], [2.16, 6.29, 51.86], [2.16, 1.31, 49.75], [0.01, 5.04, 49.75], [0.01, 2.56, 47.65], [2.16, 3.8, 47.65], [2.16, 6.29, 47.65], [0.01, 0.07, 47.65], [2.16, 1.31, 45.54], [0.01, 5.04, 45.54], [2.16, 3.8, 43.43], [0.01, 2.56, 43.43], [0.01, 0.07, 43.43], [2.16, 6.29, 43.43], [2.16, 1.33, 41.28], [0.01, 5.03, 41.32], [0.01, 2.49, 39.08], [2.16, 3.79, 39.16], [2.16, 6.33, 39.25], [0.01, 0.07, 39.27], [0.01, 5.11, 37.3]], "largest_force_eV_per_A": 0.019}, "notes_on_the_results": {"warnings": ["The slab of Bi₂Te₂Se carries a field. The values are less sure for that.", "Spin–orbit coupling may close or invert Bi₂Te₂Se's gap, so its edges may be out by a few tenths of an eV.", "SrCuAs's bare levels, and so the dipole, are those of its partly filled plane, and may be far from a real surface's. So may the line-up, where the crystals hardly bond.", "The comparison with measurements had no search of the whole zone, and took every spin–orbit shift from r²SCAN, so it doesn't test how the edges of Bi₂Te₂Se and SrCuAs are found here."], "why_null": "Values of valence_offset_eV, conduction_offset_eV, interface_dipole_eV and alignment that aren't known to be sound are left out."}, "run_times": ["structure search with the learned potential PET-MAD and D3 (66 atoms): 128 s on 16 vCPUs (AMD EPYC).", "r²SCAN+rVV10 potentials and edges of a bulk crystal in our DFT code, 2 runs (5 to 6 atoms): 8 s each on 16 vCPUs (AMD EPYC).", "HSE06 band edges of a bulk crystal in our DFT code, 2 runs (5 to 6 atoms): 10 s each on 16 vCPUs (AMD EPYC).", "r²SCAN+rVV10 relaxation of a slab in our DFT code, 3 runs (30 to 66 atoms): 21 to 276 s each on 16 vCPUs (AMD EPYC).", "r²SCAN+rVV10 single point of a slab in our DFT code, 2 runs (36 to 66 atoms): 174 to 962 s each on 16 vCPUs (AMD EPYC, Intel Xeon).", "r²SCAN+rVV10 single point of a slab in our DFT code (30 atoms): 21 s on 16 vCPUs (AMD EPYC).", "HSE06 band edges of Bi₂Te₂Se, at listed points and over the zone, in our DFT code (5 atoms): 17 s on 16 vCPUs (Intel Xeon).", "HSE06 band edges of Bi₂Te₂Se over the zone, without and with spin–orbit coupling, each started from r²SCAN, in our DFT code (5 atoms): 172 s on 16 vCPUs (Intel Xeon).", "HSE06 band edges of SrCuAs, at listed points and over the zone, in our DFT code (6 atoms): 15 s on 16 vCPUs (AMD EPYC).", "HSE06 band edges of SrCuAs over the zone, without and with spin–orbit coupling, each started from r²SCAN, in our DFT code (6 atoms): 135 s on 16 vCPUs (Intel Xeon)."]}